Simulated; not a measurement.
{"series": "The ideal strength of diamond-cubic Si in shear on (1 1 1) along [1 1 -2], by its share of C on Si sites", "what_changes": "the guest's share, in an ordered cell", "about": "These values are gathered from the members' own records, and the series may have further members that aren't given here. A pair of members is compared in the methods that have both. The methods disagree on it if two put it in opposite orders, each by more than any stated margin, and it's otherwise too close to tell if one is within that margin. Signs are counted likewise. A percentage is null where the mean size is within the margin. Agreement between methods doesn't show that they're right.", "quantities": [{"quantity": "the peak stress, in GPa", "methods_and_checks": ["The ideal strength is the first peak of the true stress against the engineering strain, along a path that keeps the cell's periodicity and the symmetry that the load leaves. It is an upper bound for a crystal with no defects, and real ones usually fail far below it. But where a guest's first peak comes at under 65% of the strain of the pure host's, its path is followed on, and a clearly higher peak is given in its place, unless the cell keeps a strain of over 5% along the load, or a change in energy of over 0.2 eV, once it's unloaded from there. Each functional followed its own path in VASP 6.6.1 (a patched build), but any value of HSE06's is an estimate from a single point. Earlier instabilities were tested only in the pure host. Values of this sort haven't been checked against measurements."], "members": [{"member": "1 of 32 Si sites", "note": "HSE06's estimate is rough, since on its coarser k-mesh the same estimate of r²SCAN's own stress is 10% off. ", "r2SCAN": 9.24, "PBEsol": 6.57, "RPBE": 7.74, "HSE06": 10.5}, {"member": "1 of 16 Si sites", "note": "HSE06's estimate is rough, since on its coarser k-mesh the same estimate of r²SCAN's own stress is 10% off. ", "r2SCAN": 8.81, "PBEsol": 5.99, "RPBE": 7.26, "HSE06": 9.34}, {"member": "1 of 8 Si sites", "r2SCAN": 8.78, "PBEsol": 5.78, "RPBE": 7.08, "HSE06": 8.95}], "agreement": {"margin": 0.2, "all methods": {"on_each_member's_sign": {"agree": 3, "disagree": 0}, "on_each_pair's_order": {"agree": 2, "disagree": 0, "too_close_to_tell": 1}}, "PBEsol against r2SCAN": {"on_each_member's_sign": {"agree": 3, "disagree": 0}, "on_each_pair's_order": {"agree": 2, "disagree": 0, "too_close_to_tell": 1}, "mean_difference": -2.83, "mean_absolute_difference_as_percent_of_the_mean_size": 31.6, "mean_absolute_difference_in_changes_between_members_as_percent_of_their_mean_size": 71.7}, "RPBE against r2SCAN": {"on_each_member's_sign": {"agree": 3, "disagree": 0}, "on_each_pair's_order": {"agree": 2, "disagree": 0, "too_close_to_tell": 1}, "mean_difference": -1.58, "mean_absolute_difference_as_percent_of_the_mean_size": 17.7, "mean_absolute_difference_in_changes_between_members_as_percent_of_their_mean_size": 43.5}, "HSE06 against r2SCAN": {"on_each_member's_sign": {"agree": 3, "disagree": 0}, "on_each_pair's_order": {"agree": 2, "disagree": 0, "too_close_to_tell": 1}, "mean_difference": 0.653, "mean_absolute_difference_as_percent_of_the_mean_size": 7.3, "mean_absolute_difference_in_changes_between_members_as_percent_of_their_mean_size": 237.0}}}, {"quantity": "the peak stress's change from the pure host's, in per cent", "methods_and_checks": ["The ideal strength is the first peak of the true stress against the engineering strain, along a path that keeps the cell's periodicity and the symmetry that the load leaves. It is an upper bound for a crystal with no defects, and real ones usually fail far below it. But where a guest's first peak comes at under 65% of the strain of the pure host's, its path is followed on, and a clearly higher peak is given in its place, unless the cell keeps a strain of over 5% along the load, or a change in energy of over 0.2 eV, once it's unloaded from there. Each functional followed its own path in VASP 6.6.1 (a patched build), but any value of HSE06's is an estimate from a single point. Earlier instabilities were tested only in the pure host. Values of this sort haven't been checked against measurements."], "members": [{"member": "1 of 32 Si sites", "note": "HSE06's estimate is rough, since on its coarser k-mesh the same estimate of r²SCAN's own stress is 10% off. ", "PBEsol": -1.9, "RPBE": -0.9}, {"member": "1 of 16 Si sites", "note": "HSE06's estimate is rough, since on its coarser k-mesh the same estimate of r²SCAN's own stress is 10% off. ", "PBEsol": -10.7}, {"member": "1 of 8 Si sites", "PBEsol": -13.7, "RPBE": -9.2}]}]}